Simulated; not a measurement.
{"formula": "Fr2RbH3", "space_group": "I4/mmm", "property": "effective masses", "method": {"name": "r²SCAN+rVV10 without spin–orbit coupling or phonons, as the bare bands' conductivity masses, averaged over each edge's carriers at 300 K", "program": "The DFT code and BoltzTraP2 26.3.1", "known_error": "In our tests against HSE06 with spin–orbit coupling, r²SCAN's mean masses were 8% off for the electrons of 12 semiconductors and 13% off for the holes of nine, which were mostly too light."}, "notes": ["A carrier's mass is the harmonic mean over directions.", "The distance to the next band is the least at one k-point, among the states within 0.1 eV of the edge.", "Spin–orbit coupling on its heavy atoms can change the masses markedly.", "Coordinates of k are in the reciprocal axes of the conventional cell.", "The remaining notes are on the crystal's structure and ground state.", "Nearly all the compounds of Fr from which the hull is built are copies of like elements' compounds, so a missing competing phase is likelier than usual.", "The gap in r²SCAN+rVV10 is typically 20 to 30% too narrow, by our tests."], "structure": {"cell": {"a": 4.435, "c": 18.738}, "sites": [["Fr", "4e", 0, 0, 0.332], ["Rb", "2a", 0, 0, 0], ["H", "2b", 0, 0, 0.5], ["H", "4e", 0, 0, 0.1573]], "relaxed_in": "r²SCAN+rVV10", "starting_structure": "a guess, made by putting other elements into another crystal's structure, with its cell estimated from like compounds, by learned potentials and a fit to DFT's volumes"}, "values": {"electron_mass_mₑ": 0.45, "electron_density_of_states_mass_mₑ": 1.1, "effective_density_of_conduction_states_at_300_K_per_cm3": 3e+19, "conduction_bottom_at": "zone-boundary point k = (0.5, 0, 0.5)", "distance_to_the_next_conduction_band_eV": 0.27, "hole_mass_mₑ": 0.77, "hole_masses_by_direction_mₑ": {"in the ab plane": 0.62, "along c": 1.5}, "hole_density_of_states_mass_mₑ": 1.9, "effective_density_of_valence_states_at_300_K_per_cm3": 6.5e+19, "valence_top_at": "zone-boundary point k = (0.5, 0, 0.5)", "distance_to_the_next_valence_band_eV": 0.09}, "ground_state": {"method": "r²SCAN+rVV10", "program": "dft", "energy_above_hull_meV_per_atom": 11, "magnetic_order": "none"}, "run_times": {"this_property": ["r²SCAN+rVV10 single point with band energies, 3 runs (6 atoms, 75 k-points): from 14 s (bands at 48 k-points) to 20 s (bands at 85 k-points) on 4 vCPUs (Intel Xeon), summing to 54 s.", "r²SCAN+rVV10 single point with band energies, 3 runs (6 atoms, 75 k-points): from 4 s (bands at 197 k-points) to 10 s (bands at 320 k-points) on 16 vCPUs, summing to 21 s.", "BoltzTraP2, band interpolation and Boltzmann transport (6 atoms, 4 bands, 417 irreducible k-points): 15 s on 4 vCPUs (AMD EPYC).", "Together these used 10 vCPU-minutes."]}}